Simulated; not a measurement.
{"title": "Ordered monolayers of R–COOH (R = octadecyl) on bare Pd(111)", "method": "Plane-wave PAW DFT in VASP 6.6.1, at 0 K with no vibrations. rev-vdW-DF2 relaxed the structures, and r²SCAN+rVV10, optB88-vdW and BEEF-vdW are single points on those. The three vdW-DFs use VASP's recommended PAW datasets at 500 eV, and r²SCAN+rVV10 harder ones at 600 eV. The single points have real-space projectors, a dipole correction and on a metal a finer mesh of k-points than the relaxations. Smearing is Gaussian, of 0.15 eV on a metal and otherwise 0.03, and energies are extrapolated to none. At each density, rigid molecules with extended chains were packed from random starts, the learned potential PET-MAD-S with D3 relaxed and varied the best of those, and DFT relaxed the lowest few. The free molecule is the lowest of up to four conformers, with its chain extended.", "known_errors": "This kind of calculation missed our marks against measured monolayers, each of which was compared at its measured density, or else at the one with the lowest energy per molecule. For 33 layers the change of work function was off by 0.5 to 0.6 eV (69 to 87%, by the functional), mostly too negative, which is about as poor as guessing one value. Only 8 of those were measured from a clean face, and there rev-vdW-DF2 was off by 0.4 eV (56%). The tilts of 22 were off by 23° (109%), mostly too large. The thicknesses of 13 were off by 18%, and the densities of 18 by 19%, both mostly too small. The energies are unchecked. A second, harder search of 55 random layers found a packing over 0.1 eV lower for 3 of them, by up to 0.3 eV (16%). It moved their changes of work function, which depend strongly on the packing, by about 0.14 eV (12%) on average, and by up to 1.6 eV. Finer k-points moved 16 layers' energies by at most 0.02 eV (0.3% on average). The layer is a perfect crystal with at most three molecules in its cell, on a flat face. So small a cell can space the heads unevenly, which overstates a layer's crowding. A real layer has disordered chains, domains and pinholes, and may rebuild the face, as thiolates do on Cu, Ag and Au by binding adatoms. The search started from the stated form of the head, with acidic protons free to move, so another form may be lower. No barrier to forming the layer, or to its falling apart, was calculated. The energies leave out the entropy that a gas loses on binding, and any solvent, so they don't by themselves say which density forms. ", "face": {"name": "bare Pd(111)", "made": "The slab was cut from the bulk crystal, with 4 atomic layers. The lowest 2 are held at the bulk's places. It keeps the lattice constants of r²SCAN+rVV10, and was relaxed again in each layer's own cell.", "caveat": "r²SCAN+rVV10 makes this slab magnetic, which is probably an artefact of the functional, and an adsorbate that quenches its moments pays for that. The values here are with no spin."}, "molecule": {"formula": "C₁₉H₃₈O₂", "smiles": "OC(=O)CCCCCCCCCCCCCCCCCC", "R": "octadecyl"}, "equation": "R–COOH → RCOO* + ½ H₂", "notation": "* marks what is on the face, and a negative energy is downhill from the clean face and the gas. A tilt is from the face's normal, and the thickness runs from the clean face's highest atom to each molecule's highest, both other than H, and is averaged over the cell's molecules. The change of work function is that of the vacuum level over the face, against that under the slab.", "layers": [{"molecules_per_nm²": 5.09, "area_per_molecule_Å²": 19.7, "molecules_in_the_cell": 1, "k_points": "10×10", "energy_of_the_equation_per_molecule_eV": {"rev-vdW-DF2": -1.63, "r²SCAN+rVV10": -1.78, "optB88-vdW": -2.35, "BEEF-vdW": -0.87}, "energy_per_area_in_rev-vdW-DF2_eV_per_nm²": -8.3, "change_of_work_function_eV": {"rev-vdW-DF2": -1.4, "r²SCAN+rVV10": -1.3, "optB88-vdW": -1.38, "BEEF-vdW": -1.19}, "work_function_of_the_clean_slab_eV": {"rev-vdW-DF2": 5.6, "r²SCAN+rVV10": 5.34, "optB88-vdW": 5.6, "BEEF-vdW": 5.48}, "tilt_of_each_tail_degrees": [30], "thickness_Å": 22.7, "gauche_bonds_within_the_cell's_tails": 0, "each_molecule's_bonds_to_the_face_Å": ["O–Pd 2.09, O–Pd 2.10"], "packings_relaxed_with_the_potential": 61, "DFT's_other_packings_above_it_eV_per_molecule": [0.0, 0.13]}, {"molecules_per_nm²": 4.36, "area_per_molecule_Å²": 22.9, "molecules_in_the_cell": 2, "k_points": "4×9", "energy_of_the_equation_per_molecule_eV": {"rev-vdW-DF2": -1.78, "r²SCAN+rVV10": -1.98, "optB88-vdW": -2.49, "BEEF-vdW": -1.13}, "energy_per_area_in_rev-vdW-DF2_eV_per_nm²": -7.8, "change_of_work_function_eV": {"rev-vdW-DF2": -1.21, "r²SCAN+rVV10": -1.11, "optB88-vdW": -1.14, "BEEF-vdW": -0.98}, "work_function_of_the_clean_slab_eV": {"rev-vdW-DF2": 5.57, "r²SCAN+rVV10": 5.34, "optB88-vdW": 5.58, "BEEF-vdW": 5.47}, "tilt_of_each_tail_degrees": [41, 41], "thickness_Å": 20.1, "gauche_bonds_within_the_cell's_tails": 0, "each_molecule's_bonds_to_the_face_Å": ["O–Pd 2.09, O–Pd 2.12", "O–Pd 2.07, O–Pd 2.12"], "packings_relaxed_with_the_potential": 80, "DFT's_other_packings_above_it_eV_per_molecule": [0.01, 0.09]}, {"molecules_per_nm²": 3.81, "area_per_molecule_Å²": 26.2, "molecules_in_the_cell": 1, "k_points": "8×9", "energy_of_the_equation_per_molecule_eV": {"rev-vdW-DF2": -1.78, "r²SCAN+rVV10": -1.93, "optB88-vdW": -2.48, "BEEF-vdW": -1.22}, "energy_per_area_in_rev-vdW-DF2_eV_per_nm²": -6.8, "change_of_work_function_eV": {"rev-vdW-DF2": -1.09, "r²SCAN+rVV10": -1.0, "optB88-vdW": -1.06, "BEEF-vdW": -0.87}, "work_function_of_the_clean_slab_eV": {"rev-vdW-DF2": 5.59, "r²SCAN+rVV10": 5.33, "optB88-vdW": 5.58, "BEEF-vdW": 5.46}, "tilt_of_each_tail_degrees": [48], "thickness_Å": 18.2, "gauche_bonds_within_the_cell's_tails": 0, "each_molecule's_bonds_to_the_face_Å": ["O–Pd 2.09, O–Pd 2.11"], "packings_relaxed_with_the_potential": 80, "DFT's_other_packings_above_it_eV_per_molecule": [0.0, 0.0]}], "between_the_densities": {"molecules_per_nm²_with_the_lowest_energy_per_molecule": {"rev-vdW-DF2": 4.36, "r²SCAN+rVV10": 4.36, "optB88-vdW": 4.36, "BEEF-vdW": 3.81}, "one_density_is_within_0.05_eV_of_the_lowest_in_every_method": true, "energy_of_each_added_molecule_eV": {"from 3.81 to 4.36 per nm²": {"rev-vdW-DF2": -1.8, "r²SCAN+rVV10": -2.3, "optB88-vdW": -2.6, "BEEF-vdW": -0.5}, "from 4.36 to 5.09 per nm²": {"rev-vdW-DF2": -0.7, "r²SCAN+rVV10": -0.6, "optB88-vdW": -1.5, "BEEF-vdW": 0.7}}, "note": "An added molecule's energy is a small difference between two layers, which magnifies their errors several times."}, "structure_of_one_layer": {"molecules_per_nm²": 5.09, "cell_Å": [[-4.126, 2.382, 0.0], [-0.0, -4.765, 0.0], [0.0, 0.0, 54.0]], "atoms_Å": ["Pd -1.38 -0.79 1.00 held", "Pd 0.00 -1.59 3.25 held", "Pd -2.77 0.00 5.51", "Pd -1.38 -0.77 7.71", "Pd -2.75 -3.18 1.00 held", "Pd -1.38 -3.97 3.25 held", "Pd -4.11 -2.38 5.51", "Pd -2.75 1.63 7.79", "Pd 0.00 -3.18 1.00 held", "Pd -2.75 -1.59 3.25 held", "Pd -1.38 -2.38 5.49", "Pd -4.12 -0.75 7.81", "O -2.52 1.49 9.86", "C -1.39 1.36 10.43", "O -0.24 1.50 9.89", "C -1.40 0.95 11.89", "C -2.66 1.34 12.66", "C -2.69 0.75 14.06", "C -3.94 1.13 14.86", "C -3.98 0.51 16.26", "C -5.22 0.88 17.06", "C -5.25 0.26 18.45", "C -6.49 0.63 19.26", "C -6.50 0.00 20.66", "C -7.73 0.36 21.48", "C -7.74 -0.28 22.87", "C -8.97 0.06 23.70", "C -8.97 -0.61 25.08", "C -10.20 -0.29 25.92", "C -10.18 -0.97 27.29", "C -11.39 -0.65 28.17", "C -11.33 -1.33 29.54", "C -12.50 -0.96 30.45", "H -0.49 1.33 12.37", "H -1.31 -0.15 11.88", "H -3.54 1.01 12.08", "H -2.73 2.45 12.71", "H -1.79 1.08 14.63", "H -2.62 -0.35 14.00", "H -4.01 2.23 14.94", "H -4.84 0.81 14.29", "H -3.08 0.82 16.82", "H -3.91 -0.59 16.17", "H -6.12 0.57 16.50", "H -5.29 1.98 17.14", "H -5.18 -0.84 18.37", "H -4.34 0.57 19.01", "H -6.56 1.73 19.35", "H -7.39 0.31 18.71", "H -6.43 -1.10 20.57", "H -5.59 0.32 21.21", "H -8.64 0.06 20.93", "H -7.80 1.46 21.59", "H -7.66 -1.38 22.76", "H -6.83 0.03 23.42", "H -9.88 -0.24 23.15", "H -9.04 1.16 23.82", "H -8.89 -1.70 24.96", "H -8.06 -0.30 25.63", "H -11.12 -0.58 25.37", "H -10.28 0.81 26.06", "H -10.12 -2.07 27.15", "H -9.26 -0.69 27.83", "H -11.46 0.45 28.30", "H -12.32 -0.94 27.65", "H -11.30 -2.42 29.39", "H -10.38 -1.06 30.03", "H -12.43 -1.48 31.42", "H -13.46 -1.23 29.99", "H -12.52 0.12 30.65"]}, "run_times": ["rev-vdW-DF2 relaxation of a molecule in VASP, with the learned potential PET-MAD-S choosing the steps, 2 runs (59 atoms): 527 to 528 s each on 32 vCPUs (AMD EPYC).", "single points of a molecule in VASP, in rev-vdW-DF2, optB88-vdW, BEEF-vdW (59 atoms): 360 s on 32 vCPUs (Intel Xeon).", "single points of a molecule in VASP, in r²SCAN+rVV10 (59 atoms): 431 s on 32 vCPUs (AMD EPYC).", "rev-vdW-DF2 relaxation of a molecule in VASP, with the learned potential PET-MAD-S choosing the steps (2 atoms): 160 s on 8 vCPUs (AMD EPYC).", "single points of a molecule in VASP, in rev-vdW-DF2, optB88-vdW, BEEF-vdW (2 atoms): 206 s on 8 vCPUs (AMD EPYC).", "single points of a molecule in VASP, in r²SCAN+rVV10 (2 atoms): 183 s on 8 vCPUs (AMD EPYC).", "search over packings with the learned potential PET-MAD-S and D3, 2 runs (70 to 74 atoms): 330 to 362 s each on 16 vCPUs (AMD EPYC).", "rev-vdW-DF2 relaxation in VASP, with the learned potential PET-MAD-S choosing the steps, 9 runs (70 to 144 atoms): 1,631 to 13,686 s each on 32 vCPUs (AMD EPYC, Intel Xeon).", "rev-vdW-DF2 relaxation in VASP, with the learned potential PET-MAD-S choosing the steps, 7 runs (12 to 28 atoms): 535 to 2,336 s each on 16 vCPUs (AMD EPYC, Intel Xeon).", "single points in VASP, in rev-vdW-DF2, optB88-vdW, BEEF-vdW, 4 runs (70 to 144 atoms): 1,809 to 4,381 s each on 32 vCPUs (AMD EPYC, Intel Xeon).", "single points in VASP, in r²SCAN+rVV10, 6 runs (12 to 144 atoms): 3,921 to 15,435 s each on 32 vCPUs (AMD EPYC, Intel Xeon).", "single points in VASP, in rev-vdW-DF2, with spin, 3 runs (70 to 144 atoms): 1,134 to 4,173 s each on 32 vCPUs (AMD EPYC, Intel Xeon).", "single points in VASP, in rev-vdW-DF2, optB88-vdW, BEEF-vdW, 4 runs (12 to 28 atoms): 1,769 to 3,234 s each on 16 vCPUs (AMD EPYC, Intel Xeon).", "search over packings with the learned potential PET-MAD-S and D3 (144 atoms): 1,096 s on 32 vCPUs (AMD EPYC)."]}